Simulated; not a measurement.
{"formula": "Li2CaAt4", "space_group": "C2/m", "property": "orbital make-up of the electronic states", "method": {"name": "r²SCAN+rVV10, with Löwdin's projections of the states", "program": "our DFT code", "known_error": "In our tests on 61 crystals, our DFT code and VASP agreed within 0.05 eV on a centre and 1 point on a share nine times in ten, but another choice of orbitals often changes a share by 10 to 60% of itself, and typically moves a centre by 0.1 eV, or by 0.3 for an early metal's d and 0.7 for a metal's p."}, "notes": ["Our DFT code projects the states on free atoms' orbitals, made orthogonal by Löwdin's method, and our own script averages over energy, so counts and shares are approximate.", "A shell's centre is the mean energy of the middle 80% of its filled states, over all its element's atoms, and its marks are the means around their 10% and 90% points. Its count includes its share of the bonds, so a formally empty shell has one too.", "Energies are from the valence-band top, and states are counted down to −17 eV. A shell may have gaps between its marks, so its centre is a mean and needn't be a level. Weight in a distant band can pull a mark far out, and the centre too.", "The shares of the highest filled and the lowest empty state are means over any states that are degenerate with them. Those within 0.3 eV can differ, since a flatter band nearby can outweigh that state.", "The rest of the states lies in shells that aren't named, such as most elements' outer s, or in no orbital, as between the atoms. At the lowest empty state it is so large that the named shells are a poor description. Most metals' empty p shells aren't projected on, so their neighbours' counts and shares take in part of that weight.", "The empty d shell of Ca is projected on for the shares, and not for the counts.", "The d shell of Ca is wide enough to take in part of the neighbours' states, so its weight in the filled states can be too high.", "These states are calculated without spin–orbit coupling, which would split At 6p.", "The remaining notes are on the crystal's structure and ground state.", "Nearly all the compounds of At from which the hull is built are copies of like elements' compounds, so a missing competing phase is likelier than usual.", "Spin–orbit coupling, left out unless a result names it, is strong in At. In our r²SCAN tests it raised four astatides' formation energies by 0.2 eV per At atom, lowered KAtF₄'s by as much, and narrowed the astatides' gaps by up to 0.9 eV.", "The gap in r²SCAN+rVV10 is typically 20 to 30% too narrow, by our tests.", "With spin–orbit coupling a gap in r²SCAN+rVV10 is usually too narrow, so it needn't be nearer the real one than the gap without."], "caution": "The crystal's structure or ground state is in some doubt; see the notes after the results.", "structure": {"cell": {"a": 16.214, "b": 4.505, "c": 7.605, "beta": 115.75}, "sites": [["Li", "4i", 0.2667, 0, 0.3158], ["Ca", "2a", 0, 0, 0], ["At", "4i", 0.1236, 0, 0.4601], ["At", "4i", 0.3651, 0, 0.0315]], "relaxed_in": "r²SCAN+rVV10", "starting_structure": "a guess, made by putting other elements into another crystal's structure, with its cell estimated from like compounds, by learned potentials and a fit to DFT's volumes"}, "values": {"filled_shells": {"At 6p": {"electrons_per_atom": 5.7, "centre_eV": -1.43, "lower_mark_eV": -2.7, "upper_mark_eV": -0.4}}, "shares_within_0.3_eV_of_the_valence_band_top_percent": {"At 6p": 98, "Ca 3d": 1, "the rest": 1}, "shares_within_0.3_eV_of_the_conduction_band_bottom_percent": {"Ca 3d": 71, "At 6p": 3, "the rest": 26}, "shares_of_the_highest_filled_state_percent": {"At 6p": 99, "the rest": 1}, "shares_of_the_lowest_empty_state_percent": {"At 6p": 2, "Ca 3d": 1, "the rest": 96}}, "ground_state": {"method": "r²SCAN+rVV10", "program": "our DFT code", "energy_above_hull_meV_per_atom": 26, "magnetic_order": "none"}, "notes_on_the_results": {"notes": ["The remaining notes are on the crystal's structure and ground state.", "The crystal's relaxation moved far from the starting structure.", "The crystal's relaxation began from a learned potential's guess, far from the starting structure, from which it couldn't be completed."]}, "run_times": {"this_property": ["Our DFT code, r²SCAN+rVV10 single point with density of states, 2 runs (7 atoms, 144 k-points, 1,352-point k-mesh for the density of states): 60 to 77 s each on 16 vCPUs (Intel Xeon).", "Of these, the runs added for the analysis of the shells (methods run: r²SCAN+rVV10) used 16 vCPU-minutes.", "Of these, the runs added for the analysis of the band edges (methods run: r²SCAN+rVV10) used 21 vCPU-minutes.", "A calculation may also rest on runs that weren't added for it."]}}